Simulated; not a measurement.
{"series": "Wet etching by H₃O⁺ (hydrolysis), with 3 further water molecules: Si–OSiH₃, with OH or H on the centre", "what_changes": "the number of H groups on the centre", "about": "These values are gathered from the members' own records, and the series may have further members that aren't given here. A pair of members is compared in the methods that have both. The methods disagree on it if two put it in opposite orders, each by more than any stated margin, and it's otherwise too close to tell if one is within that margin. Signs are counted likewise. A percentage is null where the mean size is within the margin. Agreement between methods doesn't show that they're right.", "quantities": [{"quantity": "the free-energy barrier at 25 °C, in kJ/mol, as the largest rise from the separate reactants, their complex or an intermediate", "methods_and_checks": ["Each cluster is a free molecule, whose name gives the bond that breaks after a dash, or as atoms 1 and 2 of its SMILES, and one step's rate isn't a film's etch rate. The functionals' values are def2-TZVPD single points by PySCF 2.15.1, in SMD water unless another continuum is named, on B3LYP-D4's structures, which a learned potential proposed, and with B3LYP-D4's vibrations. Any CCSD(T) is Psi4 1.11's DLPNO, with MP2's correction to the basis limit and ωB97M-V's solvation. The separate reactants are the cluster alone, and the etchant with its waters, each at 1 mol/L but for water, which is pure. Every method's barrier is along the path whose top is the lowest found by ωB97M-V, though it may start from a minimum beside that path, and every method's highest free energy is on that same path, which needn't be the lowest by the other methods. These calculations missed their check against measurements. ωB97M-V's barriers are 13 kJ/mol (17%) off on average for molecules in water, and order 49 of 53 clearly different pairs rightly, but its differences are about as far off as the measured ones are large. Against films' etch rates it's 27 kJ/mol (30%) off for Si, Ge and their compounds, and 44 (54%) too low for metals' oxides. It orders only 24 of 35 clear pairs of films rightly, and wrongly makes nitride faster than silica in dilute HF, and Ge slower than Si in H₂O₂.", "H₃O⁺ has to stay beside the bond, and one of its own few waters attacks, so its barrier is probably higher than in a bath. ", "Water's own path also runs in such a bath, so a barrier above water's doesn't mean that this etchant slows the step."], "members": [{"member": "Si(OH)₃–OSiH₃", "note": "Associative.", "PBE0-D3(BJ)": 86.2, "r²SCAN-D4": 81.3, "LC-ωPBE-D3(BJ)": 86.9, "CCSD(T)": 91.8, "ωB97M-V in C-PCM": 84.5}, {"member": "SiH(OH)₂–OSiH₃", "note": "Associative.", "PBE0-D3(BJ)": 84.1, "r²SCAN-D4": 78.9, "LC-ωPBE-D3(BJ)": 85.0, "CCSD(T)": 89.4, "ωB97M-V in C-PCM": 82.6}, {"member": "SiH₂(OH)–OSiH₃", "note": "Associative.", "PBE0-D3(BJ)": 77.6, "r²SCAN-D4": 77.8, "LC-ωPBE-D3(BJ)": 79.2, "ωB97M-V in C-PCM": 77.6}, {"member": "SiH₃–OSiH₃", "note": "Associative.", "PBE0-D3(BJ)": 71.5, "r²SCAN-D4": 71.6, "LC-ωPBE-D3(BJ)": 73.8, "CCSD(T)": 78.3, "ωB97M-V in C-PCM": 82.3}]}, {"quantity": "the path's highest free energy above the separate reactants at 25 °C, in kJ/mol", "methods_and_checks": ["Each cluster is a free molecule, whose name gives the bond that breaks after a dash, or as atoms 1 and 2 of its SMILES, and one step's rate isn't a film's etch rate. The functionals' values are def2-TZVPD single points by PySCF 2.15.1, in SMD water unless another continuum is named, on B3LYP-D4's structures, which a learned potential proposed, and with B3LYP-D4's vibrations. Any CCSD(T) is Psi4 1.11's DLPNO, with MP2's correction to the basis limit and ωB97M-V's solvation. The separate reactants are the cluster alone, and the etchant with its waters, each at 1 mol/L but for water, which is pure. Every method's barrier is along the path whose top is the lowest found by ωB97M-V, though it may start from a minimum beside that path, and every method's highest free energy is on that same path, which needn't be the lowest by the other methods. These calculations missed their check against measurements. ωB97M-V's barriers are 13 kJ/mol (17%) off on average for molecules in water, and order 49 of 53 clearly different pairs rightly, but its differences are about as far off as the measured ones are large. Against films' etch rates it's 27 kJ/mol (30%) off for Si, Ge and their compounds, and 44 (54%) too low for metals' oxides. It orders only 24 of 35 clear pairs of films rightly, and wrongly makes nitride faster than silica in dilute HF, and Ge slower than Si in H₂O₂.", "H₃O⁺ has to stay beside the bond, and one of its own few waters attacks, so its barrier is probably higher than in a bath. ", "Water's own path also runs in such a bath, so a barrier above water's doesn't mean that this etchant slows the step."], "members": [{"member": "Si(OH)₃–OSiH₃", "PBE0-D3(BJ)": 86.2, "r²SCAN-D4": 81.3, "LC-ωPBE-D3(BJ)": 86.9, "CCSD(T)": 91.8, "ωB97M-V in C-PCM": 84.5}, {"member": "SiH(OH)₂–OSiH₃", "PBE0-D3(BJ)": 84.1, "r²SCAN-D4": 78.9, "LC-ωPBE-D3(BJ)": 85.0, "CCSD(T)": 89.4, "ωB97M-V in C-PCM": 82.6}, {"member": "SiH₂(OH)–OSiH₃", "PBE0-D3(BJ)": 77.6, "r²SCAN-D4": 77.8, "LC-ωPBE-D3(BJ)": 79.2, "ωB97M-V in C-PCM": 77.6}, {"member": "SiH₃–OSiH₃", "PBE0-D3(BJ)": 71.5, "r²SCAN-D4": 71.6, "LC-ωPBE-D3(BJ)": 73.8, "CCSD(T)": 78.3, "ωB97M-V in C-PCM": 82.3}]}]}